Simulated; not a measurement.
{"property": "segregation of a dopant, solute or vacancy to a planar fault", "host": "InN", "host_structure": "wurtzite", "fault": "inversion domain boundary of the type IDB* on (1 0 -1 0)", "guest": "Ga on a site of In, neutral", "series": ["Guests on sites of In at the inversion domain boundary of the type IDB* on (1 0 -1 0) in wurtzite InN"], "definition": "A segregation energy is that of the cell with the guest at a site, less that with it at the reference, 8.2 Å from the fault's middle. A negative one means that the fault binds the guest. The two elements change places across the boundary, and one side is shifted by c/2, so that as built no like atoms bond. The record is for this charge alone, which needn't be the stable one.", "method": "r²SCAN, with plane waves and PAW, in a fixed periodic cell of 288 sites, in which the faults lie 18 Å apart and the guest 10.6 Å from its images. The learned potential PET-MAD, which knows no charge, relaxed 24 starts, with the guest or its neighbours pushed off each site. r²SCAN relaxed every atom, from each ideal site, shaken and without symmetry. The plane waves faded out smoothly about a cutoff of 510 eV, with Gaussian smearing of 0.01 eV, and energies are taken to zero width. The k-mesh was 2×2×1, shifted off Γ. The DFT code's search for lower electronic states ran on each final structure, and included magnetic ones. HSE06 and PBEsol repeated the main sites as single points on r²SCAN's structures, at 480 and 480 eV. The structures were scaled by 0.998 for PBEsol, which brings the pure host to that functional's own volume. There is no spin–orbit coupling, and no vibration or temperature. Neighbours are listed out to 2.64 Å, or to 1.22 times the nearest one's distance if that is more.", "known_errors": "No segregation energy has been checked against a measurement. Wider or longer cells moved ten guests' energies by 0.003 eV (3%) on average, and at most by 0.019. A search with about three times the starts, and harder shakes, changed one of 32 cases drawn at random by over 0.01 eV: an interstitial H, by 0.08. None of those guests had a lone pair.", "segregation_energy_on_the_site_nearest_the_fault's_middle_eV": {"r2SCAN": -0.032, "HSE06": -0.044, "PBEsol": -0.024}, "agreement": "The methods agree on the sign. They span 0.02, or 60% of their mean size.", "lowest_site_near_the_fault": {"height_ang": -2.07, "segregation_energy_eV": {"r2SCAN": -0.078, "HSE06": -0.075, "PBEsol": -0.075}}, "sites": [{"height_ang": -1.08, "segregation_energy_eV": {"r2SCAN": -0.032, "HSE06": -0.044, "PBEsol": -0.024}, "r2SCAN": {"without_the_guest": {"neighbours_ang": "2 N at 2.145, 1 N at 2.161, 1 N at 2.207", "bader_charge_e": 1.55}, "neighbours_ang": "2 N at 1.979, 1 N at 1.992, 1 N at 2.001", "move_off_the_site_ang": 0.07, "bader_charge_e": 1.64, "gap_on_a_mesh_that_misses_the_band_edges_eV": 1.34}}, {"height_ang": -2.07, "segregation_energy_eV": {"r2SCAN": -0.078, "HSE06": -0.075, "PBEsol": -0.075}, "r2SCAN": {"without_the_guest": {"neighbours_ang": "2 N at 2.141, 2 N at 2.167", "bader_charge_e": 1.56}, "neighbours_ang": "2 N at 1.974, 1 N at 1.984, 1 N at 1.995", "move_off_the_site_ang": 0.01, "bader_charge_e": 1.66, "gap_on_a_mesh_that_misses_the_band_edges_eV": 1.34}}, {"height_ang": -4.13, "segregation_energy_eV": {"r2SCAN": -0.003}, "r2SCAN": {"without_the_guest": {"neighbours_ang": "2 N at 2.159, 2 N at 2.167", "bader_charge_e": 1.55}, "neighbours_ang": "3 N at 1.989, 1 N at 1.992", "move_off_the_site_ang": 0.02, "bader_charge_e": 1.64, "gap_on_a_mesh_that_misses_the_band_edges_eV": 1.34}}, {"height_ang": -5.15, "segregation_energy_eV": {"r2SCAN": -0.004}, "r2SCAN": {"without_the_guest": {"neighbours_ang": "3 N at 2.161, 1 N at 2.171", "bader_charge_e": 1.55}, "neighbours_ang": "4 N at 1.990", "move_off_the_site_ang": 0.01, "bader_charge_e": 1.64, "gap_on_a_mesh_that_misses_the_band_edges_eV": 1.34}}, {"height_ang": -7.2, "segregation_energy_eV": {"r2SCAN": 0.001}, "r2SCAN": {"without_the_guest": {"neighbours_ang": "3 N at 2.162, 1 N at 2.170", "bader_charge_e": 1.55}, "neighbours_ang": "4 N at 1.990", "move_off_the_site_ang": 0.01, "bader_charge_e": 1.64, "gap_on_a_mesh_that_misses_the_band_edges_eV": 1.34}}, {"height_ang": -8.22, "role": "the reference", "stands_at_eV": 0.0, "r2SCAN": {"without_the_guest": {"neighbours_ang": "3 N at 2.161, 1 N at 2.171", "bader_charge_e": 1.55}, "neighbours_ang": "2 N at 1.989, 2 N at 1.992", "move_off_the_site_ang": 0.01, "bader_charge_e": 1.64, "gap_on_a_mesh_that_misses_the_band_edges_eV": 1.34}}], "relaxation_volume_at_the_reference_from_the_cell's_pressure_r2SCAN_ang3": -9.6, "clean_fault_r2SCAN": {"energy_mJ_per_m2": 209, "expansion_along_the_normal_ang": 0.058, "volume_for_each_site_ang3": 15.64}, "perfect_crystal_r2SCAN": {"space_group": "P6_3mc (186)", "unstrained_cell_to_which_the_indices_refer": {"a_ang": 3.548, "b_ang": 3.548, "c_ang": 5.722, "alpha": 90.0, "beta": 90.0, "gamma": 120.0}, "bulk_modulus_at_fixed_shape_and_sites_GPa": 140, "unstrained_gap_eV": 0.08}, "structures_r2SCAN": {"about": "The atoms are those nearest the guest, in Å from it, with z along the fault's normal.", "cell_ang": [[10.643, 0.0, 0.0], [0.0, 11.444, 0.0], [0.0, 0.0, 36.984]], "at_a_height_of_-1.08_ang": ["Ga 0.000 0.000 0.000", "N -1.630 0.670 -0.900", "N 1.630 0.670 -0.900", "N 0.000 0.104 1.989", "N 0.000 -2.001 -0.041", "In 0.000 -2.109 2.122", "In -1.764 -2.791 -0.980", "In 1.764 -2.791 -0.980", "In -1.745 0.030 -2.995", "In 1.745 0.030 -2.995", "In -1.741 2.851 -0.946", "In 1.741 2.851 -0.946", "In 3.513 0.064 0.004", "In -3.513 0.064 0.004", "N 0.000 3.608 0.020", "In -1.751 0.728 3.095", "In 1.750 0.728 3.095"], "at_the_reference": ["Ga 0.000 0.000 0.000", "N 0.000 0.645 -1.879", "N 0.000 -1.990 0.002", "N 1.637 0.643 0.935", "N -1.637 0.643 0.935", "In 1.753 -2.806 1.006", "In 0.000 -2.808 -2.018", "In -1.753 -2.806 1.006", "In 1.747 2.830 1.003", "In 0.000 2.832 -2.013", "In -1.748 2.830 1.003", "In 1.755 0.010 -3.015", "In -1.755 0.010 -3.015", "In 1.745 0.011 3.026", "In -1.745 0.011 3.026", "In 3.515 0.013 -0.002", "In -3.516 0.013 -0.002", "N 0.000 3.587 0.002"]}, "run_times": ["r²SCAN relaxation of the perfect crystal, in the DFT code (4 atoms): 14 s on 8 vCPUs (AMD EPYC).", "a search of a boundary's structures on the learned potential PET-MAD (48 atoms): 53 s on 16 vCPUs (AMD EPYC).", "r²SCAN relaxation of a fault, with single points of it and of the perfect crystal, in the DFT code (48 atoms): 321 s on 16 vCPUs (AMD EPYC).", "a search of a guest's sites and forms on the learned potential PET-MAD (288 atoms): 180 s on 16 vCPUs (AMD EPYC).", "r²SCAN runs of the wide cell without a guest, in the DFT code, 2 runs (288 atoms): 39 to 540 s each on 16 vCPUs (Intel Xeon).", "r²SCAN relaxation and single point of a guest at one site, in the DFT code, 5 runs (288 atoms): 31 to 40 s each on one H100.", "r²SCAN relaxation and single point of a guest at one site, in the DFT code (288 atoms): 1,101 s on 16 vCPUs (Intel Xeon).", "HSE06 single points on r²SCAN's structures, in the DFT code (288 atoms): 144 s on one H100.", "PBEsol search for the perfect crystal's volume, in the DFT code (4 atoms): 5 s on 8 vCPUs (AMD EPYC).", "PBEsol single points on r²SCAN's structures, in the DFT code (288 atoms): 1,469 s on 16 vCPUs (Intel Xeon).", "PBEsol single points on r²SCAN's structures, in the DFT code, 2 runs (288 atoms): 16 to 17 s each on one H100."]}